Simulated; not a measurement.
{"series": "Wet etching by HF with H₃PO₄, with 3 further water molecules: Si–NHSiH₃, with OH or F on the centre", "what_changes": "the number of F groups on the centre", "about": "These values are gathered from the members' own records, and the series may have further members that aren't given here. A pair of members is compared in the methods that have both. The methods disagree on it if two put it in opposite orders, each by more than any stated margin, and it's otherwise too close to tell if one is within that margin. Signs are counted likewise. A percentage is null where the mean size is within the margin. Agreement between methods doesn't show that they're right.", "quantities": [{"quantity": "the free-energy barrier at 25 °C, in kJ/mol, as the largest rise from the separate reactants, their complex or an intermediate", "methods_and_checks": ["Each cluster is a free molecule, whose name gives the bond that breaks after a dash, or as atoms 1 and 2 of its SMILES, and one step's rate isn't a film's etch rate. The functionals' values are def2-TZVPD single points by PySCF 2.15.1, in SMD water unless another continuum is named, on B3LYP-D4's structures, which a learned potential proposed, and with B3LYP-D4's vibrations. Any CCSD(T) is Psi4 1.11's DLPNO, with MP2's correction to the basis limit and ωB97M-V's solvation. The separate reactants are the cluster alone, and the etchant with its waters, each at 1 mol/L but for water, which is pure. Every method's barrier is along the path whose top is the lowest found by ωB97M-V, though it may start from a minimum beside that path, and every method's highest free energy is on that same path, which needn't be the lowest by the other methods. These calculations missed their check against measurements. ωB97M-V's barriers are 13 kJ/mol (17%) off on average for molecules in water, and order 49 of 53 clearly different pairs rightly, but its differences are about as far off as the measured ones are large. Against films' etch rates it's 27 kJ/mol (30%) off for Si, Ge and their compounds, and 44 (54%) too low for metals' oxides. It orders only 24 of 35 clear pairs of films rightly, and wrongly makes nitride faster than silica in dilute HF, and Ge slower than Si in H₂O₂.", "The etchant's parts start together, and the cost of bringing them together from a dilute bath is left out."], "members": [{"member": "Si(OH)₃–NHSiH₃", "note": "Associative. Its zero leaves out the coming together of HF and H₃PO₄ from a dilute bath, whose free energy is +3 kJ/mol by ωB97M-V at 1 mol/L, from three waters round each.", "ωB97M-V": 42.1, "PBE0-D3(BJ)": 43.1, "r²SCAN-D4": 34.6, "LC-ωPBE-D3(BJ)": 44.4, "ωB97M-V in C-PCM": 49.1}, {"member": "Si(OH)₂F–NHSiH₃", "note": "Associative. Its zero leaves out the coming together of HF and H₃PO₄ from a dilute bath, whose free energy is +3 kJ/mol by ωB97M-V at 1 mol/L, from three waters round each.", "ωB97M-V": 50.7, "PBE0-D3(BJ)": 48.9, "LC-ωPBE-D3(BJ)": 46.9, "ωB97M-V in C-PCM": 57.6}, {"member": "Si(OH)F₂–NHSiH₃", "note": "Associative. Its zero leaves out the coming together of HF and H₃PO₄ from a dilute bath, whose free energy is +3 kJ/mol by ωB97M-V at 1 mol/L, from three waters round each.", "ωB97M-V": 39.8, "PBE0-D3(BJ)": 37.7, "r²SCAN-D4": 28.8, "LC-ωPBE-D3(BJ)": 38.2, "ωB97M-V in C-PCM": 51.2}, {"member": "SiF₃–NHSiH₃", "note": "Associative. Its zero leaves out the coming together of HF and H₃PO₄ from a dilute bath, whose free energy is +3 kJ/mol by ωB97M-V at 1 mol/L, from three waters round each. Its record lists a doubt.", "ωB97M-V": 54.6, "PBE0-D3(BJ)": 52.1, "r²SCAN-D4": 51.1, "LC-ωPBE-D3(BJ)": 58.9, "ωB97M-V in C-PCM": 56.7}]}, {"quantity": "the path's highest free energy above the separate reactants at 25 °C, in kJ/mol", "methods_and_checks": ["Each cluster is a free molecule, whose name gives the bond that breaks after a dash, or as atoms 1 and 2 of its SMILES, and one step's rate isn't a film's etch rate. The functionals' values are def2-TZVPD single points by PySCF 2.15.1, in SMD water unless another continuum is named, on B3LYP-D4's structures, which a learned potential proposed, and with B3LYP-D4's vibrations. Any CCSD(T) is Psi4 1.11's DLPNO, with MP2's correction to the basis limit and ωB97M-V's solvation. The separate reactants are the cluster alone, and the etchant with its waters, each at 1 mol/L but for water, which is pure. Every method's barrier is along the path whose top is the lowest found by ωB97M-V, though it may start from a minimum beside that path, and every method's highest free energy is on that same path, which needn't be the lowest by the other methods. These calculations missed their check against measurements. ωB97M-V's barriers are 13 kJ/mol (17%) off on average for molecules in water, and order 49 of 53 clearly different pairs rightly, but its differences are about as far off as the measured ones are large. Against films' etch rates it's 27 kJ/mol (30%) off for Si, Ge and their compounds, and 44 (54%) too low for metals' oxides. It orders only 24 of 35 clear pairs of films rightly, and wrongly makes nitride faster than silica in dilute HF, and Ge slower than Si in H₂O₂.", "The etchant's parts start together, and the cost of bringing them together from a dilute bath is left out."], "members": [{"member": "Si(OH)₃–NHSiH₃", "ωB97M-V": 42.1, "PBE0-D3(BJ)": 43.1, "r²SCAN-D4": 34.6, "LC-ωPBE-D3(BJ)": 44.4, "ωB97M-V in C-PCM": 49.1}, {"member": "Si(OH)₂F–NHSiH₃", "ωB97M-V": 50.7, "PBE0-D3(BJ)": 48.9, "LC-ωPBE-D3(BJ)": 46.9, "ωB97M-V in C-PCM": 57.6}, {"member": "Si(OH)F₂–NHSiH₃", "ωB97M-V": 39.8, "PBE0-D3(BJ)": 37.7, "r²SCAN-D4": 28.8, "LC-ωPBE-D3(BJ)": 38.2, "ωB97M-V in C-PCM": 51.2}, {"member": "SiF₃–NHSiH₃", "ωB97M-V": 34.3, "PBE0-D3(BJ)": 31.6, "r²SCAN-D4": 22.7, "LC-ωPBE-D3(BJ)": 31.3}]}]}